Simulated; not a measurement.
{"series": "Paramagnetic pairs with Mg on a site of Zn in wurtzite ZnO, at the charge +1", "what_changes": "its partner (a small v is a vacancy)", "about": "These values are gathered from the members' own records, and the series may have further members that aren't given here. A pair of members is compared in the methods that have both. The methods disagree on it if two put it in opposite orders, each by more than any stated margin, and it's otherwise too close to tell if one is within that margin. Signs are counted likewise. A percentage is null where the mean size is within the margin. Agreement between methods doesn't show that they're right.", "quantities": [{"quantity": "the principal hyperfine coupling of ¹⁷O, for the shell and along the axis where it's largest in HSE06, in MHz", "methods_and_checks": ["These are calculated by DFT in VASP, in HSE06, a dielectric-dependent PBE0, r²SCAN and PBEsol, all at HSE06's static structure, with no spin–orbit coupling. Even in the hybrids, a small isotropic part can be off by tens of per cent or more for that reason, as each record's tests on radicals show. Each cell has one k-point. For the same spin density a coupling goes as 1/S. Against measured couplings, HSE06's median error in size was 7% for nuclei other than transition-metal guests' own, which passed our check, and 39% for those, which missed it: d³ and d⁵ ions were too small, and the d⁷ and d⁸ ions of Co, Ni and Cu too large."], "members": [{"member": "Ag_Zn, S = 1", "HSE06": -90.3, "DD-PBE0": -87.8, "r²SCAN": -75.2, "PBEsol": -50.2}, {"member": "Cu_Zn, S = 1", "note": "the PAW file's error in its metal's a is large", "HSE06": -67.1, "DD-PBE0": -66.0, "r²SCAN": -62.8, "PBEsol": -46.9}, {"member": "Sn_Zn, S = 1/2", "note": "its spin is spread widely", "HSE06": -172.0, "DD-PBE0": -169.0, "r²SCAN": -133.0, "PBEsol": -104.0}, {"member": "v_Zn, S = 3/2", "note": "In PBEsol this coupling differs between the one k-point and a mesh by 13% of the larger.", "HSE06": -100.0, "DD-PBE0": -98.0, "r²SCAN": -79.2, "PBEsol": -41.5}], "agreement": {"margin": 1.0, "all methods": {"on_each_member's_sign": {"agree": 4, "disagree": 0}, "on_each_pair's_order": {"agree": 4, "disagree": 2}}, "DD-PBE0 against HSE06": {"on_each_member's_sign": {"agree": 4, "disagree": 0}, "on_each_pair's_order": {"agree": 6, "disagree": 0}, "mean_difference": 2.15, "mean_absolute_difference_as_percent_of_the_mean_size": 2.0, "mean_absolute_difference_in_changes_between_members_as_percent_of_their_mean_size": 1.9}, "r²SCAN against HSE06": {"on_each_member's_sign": {"agree": 4, "disagree": 0}, "on_each_pair's_order": {"agree": 6, "disagree": 0}, "mean_difference": 19.8, "mean_absolute_difference_as_percent_of_the_mean_size": 18.4, "mean_absolute_difference_in_changes_between_members_as_percent_of_their_mean_size": 33.8}, "PBEsol against HSE06": {"on_each_member's_sign": {"agree": 4, "disagree": 0}, "on_each_pair's_order": {"agree": 4, "disagree": 2}, "mean_difference": 46.7, "mean_absolute_difference_as_percent_of_the_mean_size": 43.5, "mean_absolute_difference_in_changes_between_members_as_percent_of_their_mean_size": 49.9}}}, {"quantity": "the principal hyperfine coupling of ⁶⁷Zn, for the shell and along the axis where it's largest in HSE06, in MHz", "methods_and_checks": ["These are calculated by DFT in VASP, in HSE06, a dielectric-dependent PBE0, r²SCAN and PBEsol, all at HSE06's static structure, with no spin–orbit coupling. Even in the hybrids, a small isotropic part can be off by tens of per cent or more for that reason, as each record's tests on radicals show. Each cell has one k-point. For the same spin density a coupling goes as 1/S. Against measured couplings, HSE06's median error in size was 7% for nuclei other than transition-metal guests' own, which passed our check, and 39% for those, which missed it: d³ and d⁵ ions were too small, and the d⁷ and d⁸ ions of Co, Ni and Cu too large."], "members": [{"member": "Ag_Zn, S = 1", "HSE06": -7.28, "DD-PBE0": -7.23, "r²SCAN": -7.64, "PBEsol": -5.77}, {"member": "Cu_Zn, S = 1", "note": "the PAW file's error in its metal's a is large", "HSE06": -4.63, "DD-PBE0": -4.66, "r²SCAN": -5.41, "PBEsol": -4.47}, {"member": "Sn_Zn, S = 1/2", "note": "its spin is spread widely", "HSE06": 18.8, "DD-PBE0": 18.9, "r²SCAN": 18.3, "PBEsol": 15.7}, {"member": "v_Zn, S = 3/2", "HSE06": -7.59, "DD-PBE0": -7.66, "r²SCAN": -8.42, "PBEsol": -6.76}], "agreement": {"margin": 1.0, "all methods": {"on_each_member's_sign": {"agree": 4, "disagree": 0}, "on_each_pair's_order": {"agree": 5, "disagree": 0, "too_close_to_tell": 1}}, "DD-PBE0 against HSE06": {"on_each_member's_sign": {"agree": 4, "disagree": 0}, "on_each_pair's_order": {"agree": 5, "disagree": 0, "too_close_to_tell": 1}, "mean_difference": 0.0125, "mean_absolute_difference_as_percent_of_the_mean_size": 0.7, "mean_absolute_difference_in_changes_between_members_as_percent_of_their_mean_size": 0.7}, "r²SCAN against HSE06": {"on_each_member's_sign": {"agree": 4, "disagree": 0}, "on_each_pair's_order": {"agree": 5, "disagree": 0, "too_close_to_tell": 1}, "mean_difference": -0.617, "mean_absolute_difference_as_percent_of_the_mean_size": 6.4, "mean_absolute_difference_in_changes_between_members_as_percent_of_their_mean_size": 2.1}, "PBEsol against HSE06": {"on_each_member's_sign": {"agree": 4, "disagree": 0}, "on_each_pair's_order": {"agree": 5, "disagree": 0, "too_close_to_tell": 1}, "mean_difference": -0.15, "mean_absolute_difference_as_percent_of_the_mean_size": 14.6, "mean_absolute_difference_in_changes_between_members_as_percent_of_their_mean_size": 17.7}}}]}